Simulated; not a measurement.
{"formula": "LuCmSe3", "space_group": "Cmcm", "property": "orbital make-up of the electronic states", "method": {"name": "r²SCAN+rVV10, with Löwdin's projections of the states", "program": "our DFT code", "known_error": "In our tests on 61 crystals, our DFT code and VASP agreed within 0.05 eV on a centre and 1 point on a share nine times in ten, but another choice of orbitals often changes a share by 10 to 60% of itself, and typically moves a centre by 0.1 eV, or by 0.3 for an early metal's d and 0.7 for a metal's p."}, "notes": ["Our DFT code projects the states on free atoms' orbitals, made orthogonal by Löwdin's method, and our own script averages over energy, so counts and shares are approximate.", "A shell's centre is the mean energy of the middle 80% of its filled states, over all its element's atoms, and its marks are the means around their 10% and 90% points. Its count includes its share of the bonds, so a formally empty shell has one too.", "In reality the 5f states of Cm are much changed by spin–orbit coupling and by correlation, which are left out, so their figures are only a rough guide.", "The shares of the highest filled and the lowest empty state are means over any states that are degenerate with them. Those within 0.3 eV can differ, since a flatter band nearby can outweigh that state.", "The rest of the states lies in shells that aren't named, such as most elements' outer s, or in no orbital, as between the atoms. Most metals' empty p shells aren't projected on, so their neighbours' counts and shares take in part of that weight.", "The d shells of Lu and Cm are wide enough to take in part of the neighbours' states, so their weight in the filled states can be too high.", "r²SCAN puts Lu's filled 4f levels too high, so their centre is too shallow.", "These states are calculated without spin–orbit coupling, which would split Lu 4f and Se 4p.", "The remaining notes are on the crystal's structure and ground state.", "Nearly all the compounds of Cm from which the hull is built are copies of like elements' compounds, so a missing competing phase is likelier than usual.", "r²SCAN+rVV10 can choose the wrong magnetic order, or give one to a crystal that really has none."], "caution": "The crystal's structure or ground state is in some doubt; see the notes after the results.", "structure": {"cell": {"a": 3.962, "b": 12.946, "c": 9.858}, "sites": [["Lu", "4a", 0, 0, 0], ["Cm", "4c", 0, 0.2508, 0.25], ["Se", "4c", 0, 0.9118, 0.25], ["Se", "8f", 0, 0.3558, 0.5639]], "relaxed_in": "r²SCAN+rVV10", "starting_structure": "a guess, made by putting other elements into another crystal's structure, with its cell estimated from like compounds, by learned potentials and a fit to DFT's volumes"}, "values": {"filled_shells": {"Lu 5d": {"electrons_per_atom": 1.9, "centre_eV": null, "lower_mark_eV": null, "upper_mark_eV": -1.5}, "Lu 4f": {"electrons_per_atom": 14.0, "centre_eV": -4.71, "lower_mark_eV": -4.8, "upper_mark_eV": -4.7}, "Cm 6d": {"electrons_per_atom": 1.9, "centre_eV": null, "lower_mark_eV": null, "upper_mark_eV": -1.4}, "Cm 5f": {"electrons_per_atom": 7.1, "centre_eV": -3.29, "lower_mark_eV": -3.6, "upper_mark_eV": -2.7}, "Se 4p": {"electrons_per_atom": 4.6, "centre_eV": -2.53, "lower_mark_eV": -4.3, "upper_mark_eV": -1.0}}, "shares_within_0.3_eV_of_the_valence_band_top_percent": {"Se 4p": 90, "Lu 5d": 3, "Cm 5f": 2, "Cm 6d": 1, "Lu 4f": 1, "the rest": 3}, "shares_within_0.3_eV_of_the_conduction_band_bottom_percent": {"Lu 5d": 41, "Cm 6d": 37, "Se 4p": 8, "Cm 5f": 8, "the rest": 5}, "shares_of_the_highest_filled_state_percent": {"Se 4p": 94, "Cm 6d": 2, "Cm 5f": 1, "Lu 4f": 1, "the rest": 2}, "shares_of_the_lowest_empty_state_percent": {"Lu 5d": 45, "Cm 6d": 39, "Se 4p": 7, "Cm 5f": 5, "the rest": 5}}, "ground_state": {"method": "r²SCAN+rVV10", "program": "our DFT code", "energy_above_hull_meV_per_atom": 0, "magnetic_order": "antiferromagnetic", "kind_of_order_is_decided_in_this_method": false}, "notes_on_the_results": {"notes": ["Part of Lu 5d lies far down, among the s bands, which pull its lower mark down to −12.5 eV, and can pull its centre too, which comes out at −4.00 eV, so neither is given as a value.", "Part of Cm 6d lies far down, among the s bands, which pull its lower mark down to −12.5 eV, and can pull its centre too, which comes out at −3.92 eV, so neither is given as a value.", "Energies are from the valence-band top, and states are counted down to −12 eV, or −17 for Lu 5d, Cm 6d and Se 4p. A shell may have gaps between its marks, so its centre is a mean and needn't be a level. Weight in a distant band can pull a mark far out, and the centre too.", "The remaining notes are on the crystal's structure and ground state.", "The magnetic order is undecided, since the lowest states are too close to rank with confidence.", "The gap depends on the order: in r²SCAN+rVV10 and on the same k-points, another state, with a net moment of 7.0 μB per formula unit, has a gap that is 0.09 eV narrower.", "The ground state's band edges weren't searched for again with spin–orbit coupling, so its gap with that may be too wide.", "At its size, the gap in r²SCAN+rVV10 is typically 20 to 40% too narrow, by our tests, and can be under half the real one."]}, "run_times": {"this_property": ["Our DFT code, r²SCAN+rVV10 single point with density of states (20 atoms, 72 k-points, 420-point k-mesh for the density of states, spin-polarised): 3.0 min on 16 vCPUs (Intel Xeon)."]}}